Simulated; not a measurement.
{"material": "P2₁/m MoTe₂(001) on Imma SiB₃(010)", "family": "metals on semiconductors and insulators", "design": {"substrate": "SiB3", "film": "MoTe2 P2_1/m", "fit": 1}, "method": "One abrupt interface between two stoichiometric slabs in vacuum, at 0 K, with the film strained to the substrate. Indices are on the axes of each space group's standard setting. Each crystal was relaxed beforehand in r²SCAN+rVV10 in VASP. The learned potential PET-MAD ranked its faces and endings, and with D3 chose the arrangement, and but for magnetic metals and some other magnets set the film's thinning and inner displacements and each slab's far face, which DFT holds as they are. r²SCAN+rVV10 in our DFT code (PAW, 480 eV, dipole correction) relaxed up to 6 Å on each side of the interface, and the same atoms of each slab alone, for up to three pairs of endings. The values are those of the pair with the highest work of separation less the cost of its two cuts, which is the potential's less what the bare slabs gain in DFT. Band edges are those of the unstrained bulk crystals in HSE06, plus any spin–orbit shift from r²SCAN in VASP, lined up by the atoms' potentials in each slab's middle, and followed to the interface along any field there.", "check_against_measurements": {"summary": "The barriers were compared with published measurements on 249 pairs, whatever face was measured and with a pair's two barriers related by its measured gap, and were 0.45 eV off for electrons and 0.53 for holes (root mean square), with the largest misses on wide gaps. Their differences between two substrates under one metal beat predicting none, though for electrons only narrowly without the gaps of over 5 eV, but those between two metals on one substrate didn't: they were 0.44 eV off against 0.38, though 70% of those measured at 0.2 eV or more had the right sign. The works were compared with those of 62 pairs, mostly from liquid drops on ceramics or glass and then raised by 28% (the median by which the solid metals' calculated surface energies exceed their liquids' measured surface tensions), and were 0.76 J/m² too high on average, most of all on nitrides, SiC and diamond, and their differences were worse than predicting none (1.04 against 0.54 J/m²). The dipole is unchecked. Where two metals' barriers were calculated to differ by 0.65 eV or more, the measured difference was typically a third of that, so a ranking of metals is the calculation's, and may not hold in real contacts. The 25 electron barriers that were calculated at 0.6 eV or less, with 1.5 eV or more for holes, were 0.5 eV too low on average. About a fifth of the library was added after this comparison: most of its magnets, ordered alloys and semimetals, every crystal of over 24 atoms, and those with Pr, Nd or a noble gas. Eleven electron barriers with those metals, seven of them Cr's, were then 0.77 eV off, or 0.43 without Cr on BN, which was 2.2 eV too low. Three more were stopped unfinished.", "properties": {"electron barrier": {"bar": "missed, with an error in a change of substrate of 0.63 eV, against a bar of 0.40 and 1.31 for predicting no change", "least_change_taken_as_resolved": "0.65 eV"}, "hole barrier": {"bar": "missed, with an error in a change of substrate of 0.80 eV, against a bar of 0.40 and 1.71 for predicting no change", "least_change_taken_as_resolved": "0.8 eV"}}, "failed": {"a barrier's change between two metals on one substrate": "an error of 0.44 eV, against a bar of 0.40 and 0.38 for predicting no change", "work of separation": "an error in a change of 1.04 J/m², against a bar of 0.45 and 0.54 for predicting no change"}}, "known_limit": "Against measurements of liquid metals on crystals with a gap, this method's works of separation did worse than predicting no change. They are those of ideal, clean faces, and can be many times the measured ones, above all on diamond, SiC and nitrides. Our DFT code often warns that a k-mesh, which is shifted off Γ, lacks the crystal's symmetry. For 107 bulk crystals with that warning, the HSE06 gaps were within 0.1 eV of VASP's. Its effect on the slabs is untested.", "warnings": ["Only those faces of SiB₃ that have small cells were tried, so it may have one of lower energy.", "Nothing tests how far the two crystals would react in time, or whether this interface could be grown. Other faces, endings or oxygen contents can give very different values."], "caution": "Some of these results are doubtful; see the notes after them.", "substrate": {"formula": "SiB3", "space_group": "Imma", "lattice_lengths_A": [8.352, 12.542, 6.2], "face": "(010)", "cells_in_the_ending": 1, "outer_planes_before_relaxing": "Si₂, Si₂ at 1.2 Å, B₄ at 1.7 Å, B₄ at 2.2 Å (the cut goes through a plane of Si₄, and leaves it partly filled, with Si₂)", "on_the_relaxed_bare_face": "each element's outermost atom lies at a depth of 0.0 Å for Si and 1.9 Å for B", "hse06_gap_eV": 2.19, "r2scan_rvv10_gap_without_spin_orbit_coupling_eV": 1.53, "spin_orbit_coupling_included": false, "bare_ionisation_energy_eV": 6.72, "bare_electron_affinity_eV": 4.53}, "film": {"formula": "MoTe2", "space_group": "P2_1/m", "lattice_lengths_A": [6.331, 3.497, 14.167], "face": "(001)", "cells_in_the_ending": 1, "outer_planes_before_relaxing": "Te, Te at 0.6 Å, Mo₂ at 2.1 Å", "on_the_relaxed_bare_face": "each element's outermost atom lies at a depth of 0.0 Å for Te and 2.0 Å for Mo", "note": "The lattice lengths are the unstrained crystal's, and the bare levels the strained film's.", "bare_work_function_eV": 4.48}, "fit": "5 cells of MoTe₂(001) on 2 of SiB₃(010), with [100] along [001], in 103.6 Å² and 316 atoms; the film is strained by −2.1% and −4.5% in the plane and +4.9% along its normal", "values": {"electron_barrier_eV": 0.63, "hole_barrier_eV": 1.56, "work_of_separation_J_per_m2": 0.51, "shortest_distance_across_A": 2.55, "interface_dipole_eV": -0.68}, "standard_errors": {"work_of_separation_J_per_m2": 0.01, "electron_barrier_eV": 0.01, "hole_barrier_eV": 0.01, "interface_dipole_eV": 0.02, "shortest_distance_across_A": 0.01}, "definitions": {"electron_barrier_eV": "The substrate's conduction edge less the Fermi level.", "hole_barrier_eV": "The Fermi level less the substrate's valence edge.", "work_of_separation_J_per_m2": "The energy to part the interface into two relaxed slabs, with the film still strained.", "shortest_distance_across_A": "The shortest distance between an atom of the substrate and one of the film.", "interface_dipole_eV": "How far joining raises the film's levels against the substrate's, from where a common vacuum level puts them.", "standard_errors": "Rough allowances for tied endings, a field in a slab, charge in r²SCAN's bands or a semimetal's gap on the k-mesh. They aren't statistical, and leave out the method's own error."}, "search": ["the learned potential PET-MAD, with D3's dispersion, relaxed 32 placings of 2 pairs of endings, and has a work of separation of 0.65 J/m² for this one", "SiB₃ ends, before relaxing and in one cell of its face, in Si₂, Si₂ at 1.2 Å, B₄ at 1.7 Å, B₄ at 2.2 Å (the cut goes through a plane of Si₄, and leaves it partly filled, with Si₂)", "MoTe₂ ends, before relaxing and in one cell of its face, in Te, Te at 0.6 Å, Mo₂ at 2.1 Å"], "other_endings": ["in the same DFT with MoTe₂ ending in another arrangement of the same planes, which ranks 0.02 J/m² behind: electron barrier 0.60 eV, hole barrier 1.58 eV, dipole −0.65 eV and work of separation 0.49 J/m², with a bare work function of 4.49 eV for MoTe₂ and Te–Si nearest across (its joined cell's furthest atom, of Si, moved 0.88 Å; less sure, for states deep in a bare slab's gap)", "another pair of endings ties with the first, in this ranking or in the potential's alone, so its values could have come first"], "bonding": "shortest distance across 2.55 Å (Te–Si, the film's atom first); contacts within 1.17 times their covalent radii and 0.7 Å of both atoms' shortest: Te–Si 4.8 per nm² at 2.55–2.86 Å", "structure": {"cell_A": [[6.2, 0.0, 0.0], [0.0, 16.705, 0.0], [0.0, 0.0, 51.84]], "symbols": "Si Si Si Si B B B B B B B B B B B B B B B B B B B B B B B B Si Si Si Si Si Si Si Si B B B B B B B B B B B B B B B B B B B B B B B B Si Si Si Si Si Si Si Si B B B B B B B B B B B B B B B B B B B B B B B B Si Si Si Si Si Si Si Si B B B B B B B B B B B B B B B B B B B B B B B B Si Si Si Si Si Si Si Si B B B B B B B B B B B B B B B B B B B B B B B B Si Si Si Si Si Si Si Si B B B B B B B B B B B B B B B B B B B B B B B B Si Si Si Si Si Si Si Si B B B B B B B B B B B B B B B B B B B B B B B B Si Si Si Si Si Si Si Si B B B B B B B B B B B B B B B B B B B B B B B B Si Si Si Si Te Te Mo Mo Te Te Te Te Mo Mo Te Te Te Te Mo Mo Te Te Te Te Mo Mo Te Te Te Te Mo Mo Te Te Te Te Mo Mo Te Te Te Te Mo Mo Te Te Te Te Mo Mo Te Te Te Te Mo Mo Te Te Te Te Mo Mo Te Te", "substrate_atoms": 256, "positions_from_the_learned_potential_A": [[3.73, 2.21, 7.09], [6.02, 2.19, 6.69], [3.08, 4.14, 8.04], [6.2, 0.41, 8.08], [6.16, 3.22, 8.57], [3.13, 7.54, 8.71], [6.15, 4.95, 8.74], [3.14, 0.93, 8.57], [1.4, 4.17, 9.05], [1.7, 0.03, 9.04], [4.74, 4.17, 9.15], [4.54, 16.7, 9.15], [0.97, 2.71, 9.99], [2.12, 6.89, 9.95], [0.94, 5.65, 9.96], [2.14, 1.47, 9.99], [5.24, 5.65, 10.03], [4.07, 1.46, 10.06], [5.23, 2.71, 10.07], [4.06, 6.88, 10.02], [1.43, 4.19, 10.87], [1.66, 16.7, 10.86], [4.81, 4.18, 10.96], [4.48, 16.68, 10.95], [0.03, 5.11, 11.42], [3.07, 0.9, 11.42], [0.03, 3.27, 11.42], [3.06, 7.42, 11.41], [3.11, 4.18, 11.95], [6.18, 16.7, 11.94], [0.39, 6.11, 13.13], [2.71, 6.42, 13.13], [0.39, 2.24, 13.13], [2.71, 1.94, 13.13], [6.18, 0.0, 14.33], [3.12, 4.18, 14.33], [3.08, 7.43, 14.85], [0.02, 3.25, 14.85], [3.08, 0.93, 14.85], [0.02, 5.1, 14.85], [4.49, 0.0, 15.33], [4.81, 4.18, 15.33], [1.68, 0.0, 15.4], [1.42, 4.18, 15.4], [4.06, 6.89, 16.25], [5.24, 2.71, 16.25], [4.06, 1.46, 16.25], [5.24, 5.64, 16.25], [2.14, 1.46, 16.29], [0.96, 5.64, 16.29], [2.14, 6.89, 16.29], [0.96, 2.71, 16.29], [4.52, 0.0, 17.14], [4.78, 4.18, 17.14], [1.71, 0.0, 17.2], [1.39, 4.18, 17.2], [3.12, 0.93, 17.68], [6.18, 5.1, 17.68], [3.12, 7.43, 17.68], [6.18, 3.25, 17.68], [0.02, 0.0, 18.21], [3.08, 4.18, 18.21], [3.49, 1.94, 19.4], [5.81, 2.24, 19.4], [3.49, 6.42, 19.4], [5.81, 6.11, 19.4], [3.08, 4.18, 20.6], [0.02, 0.0, 20.6], [6.18, 3.25, 21.12], [3.12, 7.43, 21.12], [6.18, 5.1, 21.12], [3.12, 0.93, 21.12], [1.39, 4.18, 21.6], [1.71, 0.0, 21.6], [4.78, 4.18, 21.67], [4.52, 0.0, 21.67], [0.96, 2.71, 22.52], [2.14, 6.89, 22.52], [0.96, 5.64, 22.52], [2.14, 1.46, 22.52], [5.24, 5.64, 22.56], [4.06, 1.46, 22.56], [5.24, 2.71, 22.56], [4.06, 6.89, 22.56], [1.42, 4.18, 23.41], [1.68, 0.0, 23.41], [4.81, 4.18, 23.47], [4.49, 0.0, 23.47], [0.02, 5.1, 23.95], [3.08, 0.93, 23.95], [0.02, 3.25, 23.95], [3.08, 7.43, 23.95], [3.12, 4.18, 24.48], [6.18, 0.0, 24.48], [0.39, 6.11, 25.67], [2.71, 6.42, 25.67], [0.39, 2.24, 25.67], [2.71, 1.94, 25.67], [6.18, 16.7, 26.9], [3.13, 4.19, 26.89], [3.06, 7.4, 27.39], [0.04, 3.28, 27.45], [3.07, 0.92, 27.46], [0.03, 5.12, 27.43], [4.49, 16.69, 27.95], [4.82, 4.21, 27.91], [1.66, 16.68, 28.02], [1.44, 4.22, 27.98], [4.03, 6.98, 28.84], [5.25, 2.75, 28.88], [4.07, 1.47, 28.88], [5.22, 5.72, 28.81], [2.13, 1.47, 28.94], [0.99, 5.72, 28.84], [2.12, 7.0, 28.87], [0.98, 2.76, 28.94], [4.49, 8.54, 29.59], [4.78, 4.26, 29.73], [1.69, 16.66, 29.83], [1.43, 4.29, 29.8], [3.12, 0.78, 30.18], [0.0, 5.26, 30.24], [3.07, 7.72, 30.27], [6.2, 3.5, 30.17], [6.17, 9.13, 30.5], [3.14, 4.51, 30.79], [3.5, 6.51, 31.9], [5.75, 6.91, 31.45], [3.73, 10.57, 7.09], [6.02, 10.54, 6.69], [3.08, 12.5, 8.04], [6.2, 8.76, 8.08], [6.16, 11.57, 8.57], [3.13, 15.89, 8.71], [6.15, 13.3, 8.74], [3.14, 9.28, 8.57], [1.4, 12.52, 9.05], [1.7, 8.38, 9.04], [4.74, 12.52, 9.15], [4.54, 8.35, 9.15], [0.97, 11.06, 9.99], [2.12, 15.24, 9.95], [0.94, 14.0, 9.96], [2.14, 9.82, 9.99], [5.24, 14.0, 10.03], [4.07, 9.81, 10.06], [5.23, 11.06, 10.07], [4.06, 15.23, 10.02], [1.43, 12.54, 10.87], [1.66, 8.35, 10.86], [4.81, 12.54, 10.96], [4.48, 8.33, 10.95], [0.03, 13.46, 11.42], [3.07, 9.25, 11.42], [0.03, 11.63, 11.42], [3.06, 15.77, 11.41], [3.11, 12.53, 11.95], [6.18, 8.35, 11.94], [0.39, 14.46, 13.13], [2.71, 14.77, 13.13], [0.39, 10.59, 13.13], [2.71, 10.29, 13.13], [6.18, 8.35, 14.33], [3.12, 12.53, 14.33], [3.08, 15.78, 14.85], [0.02, 11.6, 14.85], [3.08, 9.28, 14.85], [0.02, 13.45, 14.85], [4.49, 8.35, 15.33], [4.81, 12.53, 15.33], [1.68, 8.35, 15.4], [1.42, 12.53, 15.4], [4.06, 15.24, 16.25], [5.24, 11.07, 16.25], [4.06, 9.82, 16.25], [5.24, 13.99, 16.25], [2.14, 9.82, 16.29], [0.96, 13.99, 16.29], [2.14, 15.24, 16.29], [0.96, 11.07, 16.29], [4.52, 8.35, 17.14], [4.78, 12.53, 17.14], [1.71, 8.35, 17.2], [1.39, 12.53, 17.2], [3.12, 9.28, 17.68], [6.18, 13.45, 17.68], [3.12, 15.78, 17.68], [6.18, 11.6, 17.68], [0.02, 8.35, 18.21], [3.08, 12.53, 18.21], [3.49, 10.29, 19.4], [5.81, 10.59, 19.4], [3.49, 14.77, 19.4], [5.81, 14.46, 19.4], [3.08, 12.53, 20.6], [0.02, 8.35, 20.6], [6.18, 11.6, 21.12], [3.12, 15.78, 21.12], [6.18, 13.45, 21.12], [3.12, 9.28, 21.12], [1.39, 12.53, 21.6], [1.71, 8.35, 21.6], [4.78, 12.53, 21.67], [4.52, 8.35, 21.67], [0.96, 11.07, 22.52], [2.14, 15.24, 22.52], [0.96, 13.99, 22.52], [2.14, 9.82, 22.52], [5.24, 13.99, 22.56], [4.06, 9.82, 22.56], [5.24, 11.07, 22.56], [4.06, 15.24, 22.56], [1.42, 12.53, 23.41], [1.68, 8.35, 23.41], [4.81, 12.53, 23.47], [4.49, 8.35, 23.47], [0.02, 13.45, 23.95], [3.08, 9.28, 23.95], [0.02, 11.6, 23.95], [3.08, 15.78, 23.95], [3.12, 12.53, 24.48], [6.18, 8.35, 24.48], [0.39, 14.46, 25.67], [2.71, 14.77, 25.67], [0.39, 10.59, 25.67], [2.71, 10.29, 25.67], [6.17, 8.32, 26.83], [3.11, 12.56, 26.83], [3.07, 15.76, 27.47], [0.02, 11.68, 27.26], [3.07, 9.2, 27.26], [0.02, 13.48, 27.41], [4.46, 8.33, 27.8], [4.81, 12.53, 27.8], [1.66, 8.35, 27.86], [1.42, 12.53, 27.88], [4.08, 15.19, 28.88], [5.25, 11.0, 28.53], [4.02, 9.85, 28.54], [5.23, 13.88, 28.86], [2.15, 9.85, 28.59], [0.97, 13.87, 28.91], [2.12, 15.18, 28.92], [0.93, 11.01, 28.58], [4.54, 16.69, 29.77], [4.77, 12.28, 29.59], [1.68, 8.56, 29.65], [1.38, 12.29, 29.69], [3.1, 9.54, 30.05], [6.17, 13.1, 30.23], [3.12, 15.75, 30.32], [6.16, 11.27, 30.03], [0.01, 16.44, 30.85], [3.1, 11.62, 30.45], [3.36, 14.39, 31.85], [5.65, 14.33, 31.64], [4.39, 7.23, 45.15], [1.28, 5.56, 44.61], [5.06, 5.56, 43.16], [2.81, 7.23, 42.97], [0.39, 7.23, 41.53], [3.49, 5.56, 40.97], [5.86, 5.46, 37.83], [2.79, 7.18, 37.38], [5.22, 7.27, 35.95], [1.27, 5.48, 35.7], [3.64, 5.66, 34.42], [0.66, 7.21, 33.82], [4.39, 10.57, 45.15], [1.28, 8.9, 44.61], [5.06, 8.9, 43.16], [2.81, 10.57, 42.97], [0.39, 10.57, 41.53], [3.49, 8.9, 40.97], [5.93, 8.87, 37.97], [2.8, 10.56, 37.44], [5.24, 10.54, 35.98], [1.31, 8.92, 35.77], [3.71, 8.92, 34.32], [0.59, 10.52, 33.77], [4.39, 13.91, 45.15], [1.28, 12.24, 44.61], [5.06, 12.24, 43.16], [2.81, 13.91, 42.97], [0.39, 13.91, 41.53], [3.49, 12.24, 40.97], [5.89, 12.27, 37.94], [2.77, 13.97, 37.3], [5.21, 13.88, 35.9], [1.29, 12.16, 35.77], [3.7, 12.14, 34.37], [0.67, 13.83, 33.8], [4.39, 0.55, 45.15], [1.28, 15.58, 44.61], [5.06, 15.58, 43.16], [2.81, 0.55, 42.97], [0.39, 0.55, 41.53], [3.49, 15.58, 40.97], [5.88, 15.67, 37.74], [2.83, 0.59, 37.14], [5.22, 0.6, 35.64], [1.26, 15.67, 35.58], [3.65, 15.51, 34.25], [0.62, 0.55, 33.46], [4.39, 3.89, 45.15], [1.28, 2.22, 44.61], [5.06, 2.22, 43.16], [2.81, 3.89, 42.97], [0.39, 3.89, 41.53], [3.49, 2.22, 40.97], [5.95, 2.19, 37.68], [2.82, 3.8, 37.21], [5.22, 3.83, 35.71], [1.3, 2.22, 35.46], [3.69, 2.26, 33.96], [0.61, 3.94, 33.54]], "relaxed_positions_A": [[3.73, 2.21, 7.09], [6.02, 2.19, 6.69], [3.08, 4.14, 8.04], [6.2, 0.41, 8.08], [6.16, 3.22, 8.57], [3.13, 7.54, 8.71], [6.15, 4.95, 8.74], [3.14, 0.93, 8.57], [1.4, 4.17, 9.05], [1.7, 0.03, 9.04], [4.74, 4.17, 9.15], [4.54, 16.7, 9.15], [0.97, 2.71, 9.99], [2.12, 6.89, 9.95], [0.94, 5.65, 9.96], [2.14, 1.47, 9.99], [5.24, 5.65, 10.03], [4.07, 1.46, 10.06], [5.23, 2.71, 10.07], [4.06, 6.88, 10.02], [1.43, 4.19, 10.87], [1.66, 16.7, 10.86], [4.81, 4.18, 10.96], [4.48, 16.68, 10.95], [0.03, 5.11, 11.42], [3.07, 0.9, 11.42], [0.03, 3.27, 11.42], [3.06, 7.42, 11.41], [3.11, 4.18, 11.95], [6.18, 16.7, 11.94], [0.39, 6.11, 13.13], [2.71, 6.42, 13.13], [0.39, 2.24, 13.13], [2.71, 1.94, 13.13], [6.18, 0.0, 14.33], [3.12, 4.18, 14.33], [3.08, 7.43, 14.85], [0.02, 3.25, 14.85], [3.08, 0.93, 14.85], [0.02, 5.1, 14.85], [4.49, 0.0, 15.33], [4.81, 4.18, 15.33], [1.68, 0.0, 15.4], [1.42, 4.18, 15.4], [4.06, 6.89, 16.25], [5.24, 2.71, 16.25], [4.06, 1.46, 16.25], [5.24, 5.64, 16.25], [2.14, 1.46, 16.29], [0.96, 5.64, 16.29], [2.14, 6.89, 16.29], [0.96, 2.71, 16.29], [4.52, 0.0, 17.14], [4.78, 4.18, 17.14], [1.71, 0.0, 17.2], [1.39, 4.18, 17.2], [3.12, 0.93, 17.68], [6.18, 5.1, 17.68], [3.12, 7.43, 17.68], [6.18, 3.25, 17.68], [0.02, 0.0, 18.21], [3.08, 4.18, 18.21], [3.49, 1.94, 19.4], [5.81, 2.24, 19.4], [3.49, 6.42, 19.4], [5.81, 6.11, 19.4], [3.08, 4.18, 20.6], [0.02, 0.0, 20.6], [6.18, 3.25, 21.12], [3.12, 7.43, 21.12], [6.18, 5.1, 21.12], [3.12, 0.93, 21.12], [1.39, 4.18, 21.6], [1.71, 0.0, 21.6], [4.78, 4.18, 21.67], [4.52, 0.0, 21.67], [0.96, 2.71, 22.52], [2.14, 6.89, 22.52], [0.96, 5.64, 22.52], [2.14, 1.46, 22.52], [5.24, 5.64, 22.56], [4.06, 1.46, 22.56], [5.24, 2.71, 22.56], [4.06, 6.89, 22.56], [1.42, 4.18, 23.41], [1.68, 0.0, 23.41], [4.81, 4.18, 23.47], [4.49, 0.0, 23.47], [0.02, 5.1, 23.95], [3.08, 0.93, 23.95], [0.02, 3.25, 23.95], [3.08, 7.43, 23.95], [3.12, 4.18, 24.48], [6.18, 0.0, 24.48], [0.39, 6.11, 25.67], [2.71, 6.42, 25.67], [0.39, 2.24, 25.67], [2.71, 1.94, 25.67], [6.19, 16.67, 26.92], [3.13, 4.21, 26.87], [3.08, 7.39, 27.4], [0.03, 3.29, 27.39], [3.09, 0.9, 27.43], [0.02, 5.14, 27.42], [4.5, 16.69, 27.96], [4.82, 4.22, 27.89], [1.68, 16.69, 28.02], [1.44, 4.22, 27.94], [4.04, 6.95, 28.85], [5.26, 2.74, 28.78], [4.08, 1.49, 28.81], [5.23, 5.69, 28.82], [2.14, 1.49, 28.86], [0.99, 5.69, 28.84], [2.13, 6.96, 28.88], [0.97, 2.75, 28.83], [4.5, 8.49, 29.62], [4.76, 4.21, 29.7], [1.72, 16.77, 29.85], [1.46, 4.23, 29.76], [3.12, 1.02, 30.22], [0.02, 5.2, 30.25], [3.06, 7.61, 30.28], [6.2, 3.47, 30.05], [6.17, 9.03, 30.57], [3.13, 3.93, 30.85], [3.51, 6.15, 31.76], [5.76, 6.81, 31.49], [3.73, 10.57, 7.09], [6.02, 10.54, 6.69], [3.08, 12.5, 8.04], [6.2, 8.76, 8.08], [6.16, 11.57, 8.57], [3.13, 15.89, 8.71], [6.15, 13.3, 8.74], [3.14, 9.28, 8.57], [1.4, 12.52, 9.05], [1.7, 8.38, 9.04], [4.74, 12.52, 9.15], [4.54, 8.35, 9.15], [0.97, 11.06, 9.99], [2.12, 15.24, 9.95], [0.94, 14.0, 9.96], [2.14, 9.82, 9.99], [5.24, 14.0, 10.03], [4.07, 9.81, 10.06], [5.23, 11.06, 10.07], [4.06, 15.23, 10.02], [1.43, 12.54, 10.87], [1.66, 8.35, 10.86], [4.81, 12.54, 10.96], [4.48, 8.33, 10.95], [0.03, 13.46, 11.42], [3.07, 9.25, 11.42], [0.03, 11.63, 11.42], [3.06, 15.77, 11.41], [3.11, 12.53, 11.95], [6.18, 8.35, 11.94], [0.39, 14.46, 13.13], [2.71, 14.77, 13.13], [0.39, 10.59, 13.13], [2.71, 10.29, 13.13], [6.18, 8.35, 14.33], [3.12, 12.53, 14.33], [3.08, 15.78, 14.85], [0.02, 11.6, 14.85], [3.08, 9.28, 14.85], [0.02, 13.45, 14.85], [4.49, 8.35, 15.33], [4.81, 12.53, 15.33], [1.68, 8.35, 15.4], [1.42, 12.53, 15.4], [4.06, 15.24, 16.25], [5.24, 11.07, 16.25], [4.06, 9.82, 16.25], [5.24, 13.99, 16.25], [2.14, 9.82, 16.29], [0.96, 13.99, 16.29], [2.14, 15.24, 16.29], [0.96, 11.07, 16.29], [4.52, 8.35, 17.14], [4.78, 12.53, 17.14], [1.71, 8.35, 17.2], [1.39, 12.53, 17.2], [3.12, 9.28, 17.68], [6.18, 13.45, 17.68], [3.12, 15.78, 17.68], [6.18, 11.6, 17.68], [0.02, 8.35, 18.21], [3.08, 12.53, 18.21], [3.49, 10.29, 19.4], [5.81, 10.59, 19.4], [3.49, 14.77, 19.4], [5.81, 14.46, 19.4], [3.08, 12.53, 20.6], [0.02, 8.35, 20.6], [6.18, 11.6, 21.12], [3.12, 15.78, 21.12], [6.18, 13.45, 21.12], [3.12, 9.28, 21.12], [1.39, 12.53, 21.6], [1.71, 8.35, 21.6], [4.78, 12.53, 21.67], [4.52, 8.35, 21.67], [0.96, 11.07, 22.52], [2.14, 15.24, 22.52], [0.96, 13.99, 22.52], [2.14, 9.82, 22.52], [5.24, 13.99, 22.56], [4.06, 9.82, 22.56], [5.24, 11.07, 22.56], [4.06, 15.24, 22.56], [1.42, 12.53, 23.41], [1.68, 8.35, 23.41], [4.81, 12.53, 23.47], [4.49, 8.35, 23.47], [0.02, 13.45, 23.95], [3.08, 9.28, 23.95], [0.02, 11.6, 23.95], [3.08, 15.78, 23.95], [3.12, 12.53, 24.48], [6.18, 8.35, 24.48], [0.39, 14.46, 25.67], [2.71, 14.77, 25.67], [0.39, 10.59, 25.67], [2.71, 10.29, 25.67], [6.17, 8.32, 26.85], [3.11, 12.58, 26.86], [3.08, 15.74, 27.51], [0.0, 11.67, 27.29], [3.08, 9.21, 27.28], [0.01, 13.5, 27.46], [4.47, 8.32, 27.83], [4.8, 12.55, 27.86], [1.68, 8.33, 27.87], [1.41, 12.54, 27.92], [4.08, 15.24, 28.96], [5.23, 11.01, 28.58], [4.02, 9.83, 28.59], [5.23, 13.9, 28.93], [2.14, 9.82, 28.63], [0.98, 13.9, 28.97], [2.13, 15.23, 28.99], [0.94, 11.01, 28.63], [4.53, 16.8, 29.8], [4.77, 12.29, 29.66], [1.67, 8.49, 29.68], [1.38, 12.29, 29.74], [3.1, 9.46, 30.1], [6.17, 13.12, 30.3], [3.13, 15.89, 30.39], [6.16, 11.27, 30.07], [0.02, 16.51, 30.85], [3.09, 11.55, 30.46], [3.36, 14.52, 31.91], [5.68, 14.39, 31.69], [3.87, 7.18, 45.3], [0.75, 5.51, 44.76], [4.54, 5.51, 43.31], [2.29, 7.18, 43.12], [-0.13, 7.18, 41.69], [2.97, 5.51, 41.12], [5.73, 5.48, 37.96], [2.7, 7.19, 37.45], [5.1, 7.22, 36.01], [1.17, 5.53, 35.83], [3.52, 5.65, 34.43], [0.53, 7.16, 33.88], [3.87, 10.52, 45.3], [0.75, 8.85, 44.76], [4.54, 8.85, 43.31], [2.29, 10.52, 43.12], [-0.13, 10.52, 41.69], [2.97, 8.85, 41.12], [5.8, 8.85, 38.02], [2.72, 10.51, 37.49], [5.13, 10.48, 36.02], [1.19, 8.85, 35.82], [3.59, 8.89, 34.37], [0.49, 10.48, 33.78], [3.87, 13.86, 45.3], [0.75, 12.19, 44.76], [4.54, 12.19, 43.31], [2.29, 13.86, 43.12], [-0.13, 13.86, 41.69], [2.97, 12.2, 41.12], [5.79, 12.21, 37.98], [2.64, 13.93, 37.28], [5.1, 13.82, 35.95], [1.21, 12.01, 35.82], [3.6, 12.1, 34.37], [0.58, 13.85, 33.92], [3.87, 0.5, 45.3], [0.75, 15.53, 44.76], [4.54, 15.53, 43.31], [2.29, 0.5, 43.12], [-0.13, 0.5, 41.69], [2.97, 15.54, 41.12], [5.77, 15.62, 37.83], [2.75, 0.56, 37.28], [5.12, 0.58, 35.78], [1.16, 15.77, 35.67], [3.56, 15.53, 34.34], [0.51, 0.6, 33.55], [3.87, 3.84, 45.3], [0.75, 2.17, 44.76], [4.54, 2.17, 43.31], [2.29, 3.84, 43.12], [-0.13, 3.84, 41.69], [2.97, 2.17, 41.12], [5.81, 2.18, 37.81], [2.72, 3.8, 37.32], [5.1, 3.88, 35.86], [1.19, 2.21, 35.62], [3.59, 2.25, 34.18], [0.51, 3.94, 33.71]], "largest_force_eV_per_A": 0.077}, "notes_on_the_results": {"warnings": ["Alone, the slab of SiB₃ has states deep in its gap, as a face that isn't fully reconstructed does. Its bare levels, the dipole and the work may therefore be far from a real surface's, and so may the line-up where the crystals hardly bond.", "MoTe₂ has few states at its Fermi level, which its faces, strain or doping can therefore move, and it's calculated without spin–orbit coupling."]}, "run_times": ["structure search with the learned potential PET-MAD and D3 (316 atoms): 707 s on 16 vCPUs (AMD EPYC).", "r²SCAN+rVV10 potentials and edges of a bulk crystal in our DFT code (32 atoms): 14 s on 16 vCPUs (AMD EPYC).", "HSE06 band edges of a bulk crystal in our DFT code (32 atoms): 16 s on 16 vCPUs (Intel Xeon).", "r²SCAN+rVV10 relaxation of a slab in our DFT code, 6 runs (60 to 316 atoms): 95 to 3,616 s each on 16 vCPUs (Intel Xeon).", "r²SCAN+rVV10 single point of a slab in our DFT code, 2 runs (316 atoms): 627 to 807 s each on 60 vCPUs (Intel Xeon).", "r²SCAN+rVV10 single point of a slab in our DFT code, 3 runs (60 to 256 atoms): 62 to 566 s each on 16 vCPUs (Intel Xeon)."]}